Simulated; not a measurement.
{"formula": "Eu4Ge3Si", "space_group": "Pmm2", "property": "orbital make-up of the electronic states", "method": {"name": "r²SCAN, with Löwdin's projections of the states", "program": "our DFT code", "known_error": "In our tests on 61 crystals, our DFT code and VASP agreed within 0.05 eV on a centre and 1 point on a share nine times in ten, but another choice of orbitals often changes a share by 10 to 60% of itself, and typically moves a centre by 0.1 eV, or by 0.3 for an early metal's d and 0.7 for a metal's p."}, "notes": ["Our DFT code projects the states on free atoms' orbitals, made orthogonal by Löwdin's method, and our own script averages over energy, so counts and shares are approximate.", "A shell's centre is the mean energy of the middle 80% of its filled states, over all its element's atoms, and its marks are the means around their 10% and 90% points. Its count includes its share of the bonds, so a formally empty shell has one too.", "Energies are from the Fermi level, and states are counted down to −12 eV, or −17 for Eu 5d, Ge 4s, Ge 4p and Si 3p. A shell may have gaps between its marks, so its centre is a mean and needn't be a level. Weight in a distant band can pull a mark far out, and the centre too.", "Densities of states are of both spins, and are converged to about 5%, except beside narrow peaks and in dips. Those at the Fermi level are averaged over about 0.1 eV, so beside a steep edge they take in its tail.", "The rest of the states lies in shells that aren't named, such as most elements' outer s, or in no orbital, as between the atoms. Most metals' empty p shells aren't projected on, so their neighbours' counts and shares take in part of that weight.", "The d shell of Eu is wide enough to take in part of the neighbours' states, so its weight in the filled states and at the Fermi level can be too high.", "These states are calculated without spin–orbit coupling, which would split Eu 4f.", "The remaining notes are on the crystal's structure and ground state.", "r²SCAN puts Eu's filled 4f levels too high, which narrows the gap of a compound of divalent Eu or closes it, and its volume can be 5% too small.", "r²SCAN can choose the wrong magnetic order in a metal."], "values": {"filled_shells": {"Eu 5d": {"electrons_per_atom": 1.6, "centre_eV": -2.39, "lower_mark_eV": -8.2, "upper_mark_eV": -0.3}, "Eu 4f": {"electrons_per_atom": 6.8, "centre_eV": -0.33, "lower_mark_eV": -0.5, "upper_mark_eV": -0.2}, "Ge 4s": {"electrons_per_atom": 1.3, "centre_eV": -8.36, "lower_mark_eV": -10.3, "upper_mark_eV": -5.2}, "Ge 4p": {"electrons_per_atom": 2.8, "centre_eV": -2.33, "lower_mark_eV": -5.7, "upper_mark_eV": -0.9}, "Si 3p": {"electrons_per_atom": 2.8, "centre_eV": -2.31, "lower_mark_eV": -5.8, "upper_mark_eV": -0.9}}, "states_at_the_fermi_level_per_eV_per_atom": 0.79, "mean_states_per_eV_per_atom_in_ranges_from_the_fermi_level": {"−1.5 to 0 eV": 2.75, "−0.3 to 0 eV": 4.88, "0 to 0.3 eV": 0.48, "0 to 1.5 eV": 0.52}, "shares_at_the_fermi_level_percent": {"Eu 4f": 59, "Eu 5d": 28, "Ge 4p": 8, "Si 3p": 3, "the rest": 2}, "states_at_the_fermi_level_per_eV_per_atom_of_its_element": {"Eu 5d": 0.44, "Eu 4f": 0.93, "Ge 4s": 0.007, "Ge 4p": 0.17, "Si 3p": 0.18}}, "structure": {"cell": {"a": 4.026, "b": 4.606, "c": 11.146}, "sites": [["Eu", "1a", 0, 0, 0], ["Eu", "1b", 0, 0.5, 0.4997], ["Eu", "1c", 0.5, 0, 0.2791], ["Eu", "1d", 0.5, 0.5, 0.7824], ["Ge", "1a", 0, 0, 0.7124], ["Ge", "1b", 0, 0.5, 0.2092], ["Ge", "1c", 0.5, 0, 0.5675], ["Si", "1d", 0.5, 0.5, 0.0715]], "relaxed_in": "r²SCAN", "starting_structure": "a guess, made by putting other elements into another crystal's structure, and relaxing or resizing it with learned potentials"}, "ground_state": {"method": "r²SCAN", "program": "our DFT code", "energy_above_hull_meV_per_atom": 4, "magnetic_order": "ferromagnetic"}, "notes_on_the_results": {"notes": ["Within 1.5 eV of the Fermi level the density of states, per eV and atom and averaged over about 0.1 eV, is highest (10.79) at −0.35 eV. It stays above half of that from −0.47 to −0.18 eV. Within 1.5 eV of the Fermi level it is lowest (0.38) at +0.55 eV."]}, "run_times": {"this_property": ["Our DFT code, r²SCAN single point with density of states (8 atoms, 288 k-points, 1,344-point k-mesh for the density of states, spin-polarised): 4.0 min on 16 vCPUs (Intel Xeon)."]}}